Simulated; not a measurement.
{"material": "amorphous Al₆₉Si₂₀Y₁₁ oxide", "family": "silicate, aluminate and oxynitride glasses", "design": {"Al": 69, "Mg": 0, "Sr": 0, "La": 0, "Y": 11, "Sc": 0, "Ta": 0, "Ti": 0, "nitrogen": 0}, "nominal_atomic_percent": {"Al": 26.54, "Si": 7.69, "Y": 4.23, "O": 61.54}, "method": "One small cell of this glass, which a learned potential quenched from the melt. r²SCAN in the DFT code relaxed the atoms without spin, in a cell whose volume the potential had set, and HSE06 was run on the result. A gap lies between a cell's highest filled and lowest empty levels at Γ, so tail and defect states count. The formation energy is from the elements' crystals and O₂ and N₂ molecules, with no correction. The quench is many orders of magnitude faster than any real melt's, and the glass has no hydrogen or pores, so a deposited film may be denser or lighter. This composition may crystallise or unmix when it is really melted.", "check_against_measurements": "None of these values has been checked against measurements.", "atoms_in_the_cell": {"Al": 21, "O": 48, "Si": 6, "Y": 3}, "shows_crystalline_order": false, "formation_energy_ev_per_atom": -3.157, "r2scan_gap_ev": 4.039, "hse06_gap_ev": 5.127, "relaxation": {"converged": true, "steps": 10, "energy_change_ev": -0.128, "largest_force_left_ev_per_angstrom": 0.054}, "structure_from_the_learned_potential": {"cubic_cell_side_angstrom": 9.862, "positions_angstrom": {"Al": [[8.905, 1.319, 0.532], [3.197, 3.804, 4.543], [1.131, 8.651, 0.207], [3.544, 1.393, 6.333], [5.629, 3.881, 6.839], [7.637, 3.145, 4.657], [1.394, 1.312, 8.325], [9.772, 9.53, 2.742], [3.735, 6.913, 2.567], [5.789, 5.351, 4.27], [8.523, 5.416, 6.451], [6.54, 6.034, 9.025], [5.289, 4.612, 1.274], [6.256, 0.767, 5.079], [7.752, 7.688, 4.459], [4.883, 8.25, 5.18], [0.601, 2.948, 5.954], [1.744, 5.555, 6.613], [8.332, 0.99, 7.444], [2.643, 8.405, 7.273], [7.875, 5.614, 2.242]], "O": [[6.04, 4.402, 8.417], [9.176, 2.665, 1.635], [7.214, 4.535, 3.526], [4.553, 0.444, 5.288], [7.297, 4.168, 6.083], [3.956, 2.831, 3.298], [5.17, 0.63, 2.113], [2.22, 6.12, 2.273], [1.323, 4.62, 0.233], [4.997, 6.847, 8.986], [4.769, 4.335, 5.334], [9.423, 2.933, 4.431], [2.342, 2.588, 5.625], [8.884, 6.43, 5.11], [6.833, 5.364, 0.828], [2.141, 5.171, 4.931], [2.392, 0.336, 7.228], [1.458, 3.675, 2.751], [0.819, 1.089, 3.152], [7.408, 7.208, 2.766], [4.239, 8.15, 6.779], [6.427, 2.076, 3.884], [7.985, 6.367, 7.844], [5.851, 2.961, 1.458], [2.73, 4.932, 7.865], [6.546, 9.047, 4.501], [2.7, 8.341, 9.148], [2.464, 2.521, 8.908], [3.914, 4.241, 0.314], [8.357, 9.108, 7.501], [7.479, 1.571, 6.032], [4.364, 7.916, 1.311], [0.215, 4.54, 6.679], [0.566, 0.525, 9.669], [9.598, 5.557, 2.193], [1.045, 8.479, 1.923], [9.29, 8.681, 4.158], [3.569, 7.763, 4.052], [6.12, 6.811, 5.11], [4.836, 5.521, 2.752], [7.367, 7.781, 9.684], [0.084, 1.794, 7.211], [7.748, 1.545, 9.06], [4.822, 2.31, 7.196], [5.115, 9.618, 9.394], [1.54, 7.298, 6.474], [0.104, 7.699, 9.075], [8.425, 0.069, 1.655]], "Si": [[2.63, 4.117, 9.236], [0.279, 2.558, 2.922], [8.481, 7.854, 8.511], [1.178, 5.0, 1.786], [4.341, 8.19, 9.535], [5.236, 2.091, 2.712]], "Y": [[1.084, 7.131, 4.15], [6.497, 8.842, 1.609], [5.477, 1.93, 9.323]]}}, "structure_relaxed_by_dft": {"cubic_cell_side_angstrom": 9.862, "positions_angstrom": {"Al": [[8.894, 1.311, 0.536], [3.218, 3.781, 4.55], [1.111, 8.631, 0.229], [3.57, 1.389, 6.39], [5.633, 3.873, 6.885], [7.638, 3.141, 4.654], [1.37, 1.291, 8.319], [9.766, 9.53, 2.765], [3.719, 6.936, 2.584], [5.778, 5.364, 4.27], [8.536, 5.396, 6.455], [6.545, 6.077, 9.017], [5.278, 4.694, 1.21], [6.251, 0.747, 5.042], [7.75, 7.68, 4.461], [4.871, 8.223, 5.192], [0.619, 2.951, 5.956], [1.774, 5.55, 6.617], [8.324, 0.968, 7.43], [2.646, 8.377, 7.284], [7.882, 5.607, 2.243]], "O": [[6.061, 4.443, 8.436], [9.182, 2.666, 1.627], [7.209, 4.542, 3.546], [4.565, 0.453, 5.321], [7.315, 4.137, 6.103], [3.998, 2.811, 3.313], [5.24, 0.773, 1.869], [2.217, 6.12, 2.289], [1.315, 4.675, 0.212], [4.945, 6.796, 9.057], [4.788, 4.322, 5.352], [9.438, 2.946, 4.424], [2.364, 2.579, 5.654], [8.882, 6.412, 5.111], [6.838, 5.444, 0.826], [2.157, 5.144, 4.936], [2.408, 0.319, 7.262], [1.478, 3.658, 2.712], [0.828, 1.089, 3.149], [7.435, 7.203, 2.767], [4.235, 8.121, 6.787], [6.473, 2.037, 3.832], [7.982, 6.386, 7.819], [5.906, 3.083, 1.464], [2.773, 4.954, 7.867], [6.502, 9.04, 4.395], [2.674, 8.305, 9.159], [2.38, 2.549, 8.88], [3.884, 4.183, 0.329], [8.37, 9.092, 7.453], [7.465, 1.536, 6.012], [4.353, 7.964, 1.345], [0.242, 4.536, 6.698], [0.546, 0.509, 9.664], [9.613, 5.566, 2.233], [1.026, 8.472, 1.945], [9.285, 8.679, 4.18], [3.549, 7.76, 4.078], [6.132, 6.814, 5.13], [4.837, 5.553, 2.743], [7.325, 7.825, 9.632], [0.07, 1.779, 7.188], [7.736, 1.494, 9.059], [4.816, 2.318, 7.288], [5.063, 9.579, 9.314], [1.536, 7.286, 6.469], [0.075, 7.691, 9.097], [8.424, 0.08, 1.681]], "Si": [[2.609, 4.122, 9.224], [0.298, 2.553, 2.907], [8.471, 7.862, 8.491], [1.183, 5.0, 1.781], [4.311, 8.168, 9.562], [5.293, 2.156, 2.656]], "Y": [[1.047, 7.117, 4.152], [6.521, 8.825, 1.62], [5.451, 1.861, 9.438]]}}, "run_times": ["a learned potential's quench at 7 K/ps in LAMMPS, 4 melts to a run, 4 runs (403 atoms): 3,285 to 4,091 s each on 4 vCPUs (AMD EPYC).", "a learned potential's quench of 6 small cells in LAMMPS (78 atoms): 260 s on 4 vCPUs (AMD EPYC).", "r²SCAN relaxation, 6 runs (78 atoms): 17 to 35 s each on 16 vCPUs (AMD EPYC, Intel Xeon).", "r²SCAN single point, 6 runs (78 atoms): 5 to 8 s each on 16 vCPUs (AMD EPYC, Intel Xeon).", "HSE06 single point, 6 runs (78 atoms): 9 to 49 s each on 16 vCPUs (AMD EPYC, Intel Xeon)."]}